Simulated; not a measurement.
{"title": "Ordered monolayers of R–C≡CH (R = octadecyl) on bare Ta(110)", "method": "Plane-wave PAW DFT in VASP 6.6.1, at 0 K with no vibrations. rev-vdW-DF2 relaxed the structures, and r²SCAN+rVV10, optB88-vdW and BEEF-vdW are single points on those. The three vdW-DFs use VASP's recommended PAW datasets at 500 eV, and r²SCAN+rVV10 harder ones at 600 eV. The single points have real-space projectors, a dipole correction and on a metal a finer mesh of k-points than the relaxations. Smearing is Gaussian, of 0.15 eV on a metal and otherwise 0.03, and energies are extrapolated to none. At each density, rigid molecules with extended chains were packed from random starts, the learned potential PET-MAD-S with D3 relaxed and varied the best of those, and DFT relaxed the lowest few. The free molecule is the lowest of up to four conformers, with its chain extended.", "known_errors": "This kind of calculation missed our marks against measured monolayers, each of which was compared at its measured density, or else at the one with the lowest energy per molecule. For 33 layers the change of work function was off by 0.5 to 0.6 eV (69 to 87%, by the functional), mostly too negative, which is about as poor as guessing one value. Only 8 of those were measured from a clean face, and there rev-vdW-DF2 was off by 0.4 eV (56%). The tilts of 22 were off by 23° (109%), mostly too large. The thicknesses of 13 were off by 18%, and the densities of 18 by 19%, both mostly too small. The energies are unchecked. A second, harder search of 55 random layers found a packing over 0.1 eV lower for 3 of them, by up to 0.3 eV (16%). It moved their changes of work function, which depend strongly on the packing, by about 0.14 eV (12%) on average, and by up to 1.6 eV. Finer k-points moved 16 layers' energies by at most 0.02 eV (0.3% on average). The layer is a perfect crystal with at most three molecules in its cell, on a flat face. So small a cell can space the heads unevenly, which overstates a layer's crowding. A real layer has disordered chains, domains and pinholes, and may rebuild the face, as thiolates do on Cu, Ag and Au by binding adatoms. The search started from the stated form of the head, with acidic protons free to move, so another form may be lower. No barrier to forming the layer, or to its falling apart, was calculated. The energies leave out the entropy that a gas loses on binding, and any solvent, so they don't by themselves say which density forms. ", "face": {"name": "bare Ta(110)", "made": "The slab was cut from the bulk crystal, with 4 atomic layers. The lowest 2 are held at the bulk's places. It keeps the lattice constants of r²SCAN+rVV10, and was relaxed again in each layer's own cell."}, "molecule": {"formula": "C₂₀H₃₈", "smiles": "C#CCCCCCCCCCCCCCCCCCC", "R": "octadecyl"}, "equation": "R–C≡CH → RCC* + ½ H₂", "notation": "* marks what is on the face, and a negative energy is downhill from the clean face and the gas. A tilt is from the face's normal, and the thickness runs from the clean face's highest atom to each molecule's highest, both other than H, and is averaged over the cell's molecules. The change of work function is that of the vacuum level over the face, against that under the slab.", "layers": [{"molecules_per_nm²": 5.21, "area_per_molecule_Å²": 19.2, "molecules_in_the_cell": 2, "k_points": "5×9", "energy_of_the_equation_per_molecule_eV": {"rev-vdW-DF2": -5.3, "r²SCAN+rVV10": -5.7, "optB88-vdW": -5.76, "BEEF-vdW": -4.62}, "energy_per_area_in_rev-vdW-DF2_eV_per_nm²": -27.6, "change_of_work_function_eV": {"rev-vdW-DF2": -0.94, "r²SCAN+rVV10": -1.05, "optB88-vdW": -0.89, "BEEF-vdW": -0.84}, "work_function_of_the_clean_slab_eV": {"rev-vdW-DF2": 5.01, "r²SCAN+rVV10": 5.0, "optB88-vdW": 4.99, "BEEF-vdW": 5.01}, "tilt_of_each_tail_degrees": [23, 24], "thickness_Å": 23.0, "gauche_bonds_within_the_cell's_tails": 0, "each_molecule's_bonds_to_the_face_Å": ["C–Ta 2.03, C–Ta 2.18, C–Ta 2.22, C–Ta 2.26, C–Ta 2.34, C–Ta 2.36", "C–Ta 2.02, C–Ta 2.19, C–Ta 2.20, C–Ta 2.25, C–Ta 2.34, C–Ta 2.36"], "packings_relaxed_with_the_potential": 80, "DFT's_other_packings_above_it_eV_per_molecule": [0.08]}, {"molecules_per_nm²": 4.35, "area_per_molecule_Å²": 23.0, "molecules_in_the_cell": 1, "k_points": "8×10", "energy_of_the_equation_per_molecule_eV": {"rev-vdW-DF2": -5.39, "r²SCAN+rVV10": -5.78, "optB88-vdW": -5.83, "BEEF-vdW": -4.86}, "energy_per_area_in_rev-vdW-DF2_eV_per_nm²": -23.4, "change_of_work_function_eV": {"rev-vdW-DF2": -1.0, "r²SCAN+rVV10": -1.12, "optB88-vdW": -0.95, "BEEF-vdW": -0.91}, "work_function_of_the_clean_slab_eV": {"rev-vdW-DF2": 5.04, "r²SCAN+rVV10": 5.01, "optB88-vdW": 4.99, "BEEF-vdW": 5.01}, "tilt_of_each_tail_degrees": [38], "thickness_Å": 20.0, "gauche_bonds_within_the_cell's_tails": 0, "each_molecule's_bonds_to_the_face_Å": ["C–Ta 2.01, C–Ta 2.21, C–Ta 2.21, C–Ta 2.23, C–Ta 2.38, C–Ta 2.39"], "packings_relaxed_with_the_potential": 63, "DFT's_other_packings_above_it_eV_per_molecule": [0.02, 0.09]}, {"molecules_per_nm²": 3.72, "area_per_molecule_Å²": 26.8, "molecules_in_the_cell": 2, "k_points": "4×8", "energy_of_the_equation_per_molecule_eV": {"rev-vdW-DF2": -5.4, "r²SCAN+rVV10": -5.81, "optB88-vdW": -5.83, "BEEF-vdW": -4.82}, "energy_per_area_in_rev-vdW-DF2_eV_per_nm²": -20.1, "change_of_work_function_eV": {"rev-vdW-DF2": -1.0, "r²SCAN+rVV10": -1.12, "optB88-vdW": -0.96, "BEEF-vdW": -0.91}, "work_function_of_the_clean_slab_eV": {"rev-vdW-DF2": 5.05, "r²SCAN+rVV10": 5.01, "optB88-vdW": 4.99, "BEEF-vdW": 5.01}, "tilt_of_each_tail_degrees": [47, 48], "thickness_Å": 17.3, "gauche_bonds_within_the_cell's_tails": 0, "each_molecule's_bonds_to_the_face_Å": ["C–Ta 2.03, C–Ta 2.21, C–Ta 2.22, C–Ta 2.24, C–Ta 2.36, C–Ta 2.39", "C–Ta 2.03, C–Ta 2.21, C–Ta 2.23, C–Ta 2.24, C–Ta 2.33, C–Ta 2.34"], "packings_relaxed_with_the_potential": 78, "DFT's_other_packings_above_it_eV_per_molecule": [0.33]}], "between_the_densities": {"molecules_per_nm²_with_the_lowest_energy_per_molecule": {"rev-vdW-DF2": 3.72, "r²SCAN+rVV10": 3.72, "optB88-vdW": 4.35, "BEEF-vdW": 4.35}, "one_density_is_within_0.05_eV_of_the_lowest_in_every_method": true, "energy_of_each_added_molecule_eV": {"from 3.72 to 4.35 per nm²": {"rev-vdW-DF2": -5.3, "r²SCAN+rVV10": -5.6, "optB88-vdW": -5.9, "BEEF-vdW": -5.1}, "from 4.35 to 5.21 per nm²": {"rev-vdW-DF2": -4.8, "r²SCAN+rVV10": -5.3, "optB88-vdW": -5.4, "BEEF-vdW": -3.4}}, "note": "An added molecule's energy is a small difference between two layers, which magnifies their errors several times."}, "structure_of_one_layer": {"molecules_per_nm²": 4.35, "cell_Å": [[4.754, 2.689, 0.0], [-3.803, 2.689, 0.0], [0.0, 0.0, 54.0]], "atoms_Å": ["Ta 0.95 1.34 1.00 held", "Ta 1.90 2.69 3.33 held", "Ta -1.90 1.34 5.66", "Ta -0.93 2.73 7.98", "Ta 0.00 4.03 1.00 held", "Ta 0.00 0.00 3.33 held", "Ta 0.96 1.34 5.64", "Ta 1.87 2.66 7.97", "Ta -1.90 1.34 1.00 held", "Ta -0.95 2.69 3.33 held", "Ta 0.01 4.03 5.64", "Ta -0.04 0.03 8.05", "C -2.50 1.77 9.21", "C -1.39 0.99 9.54", "C -1.10 0.67 11.02", "C -2.21 -0.19 11.63", "C -1.92 -0.62 13.07", "C -3.03 -1.48 13.66", "C -2.74 -1.94 15.09", "C -3.85 -2.80 15.69", "C -3.56 -3.27 17.12", "C -4.68 -4.13 17.72", "C -4.38 -4.60 19.14", "C -5.50 -5.46 19.74", "C -5.20 -5.92 21.17", "C -6.31 -6.78 21.77", "C -6.02 -7.24 23.20", "C -7.13 -8.11 23.81", "C -6.83 -8.55 25.24", "C -7.93 -9.41 25.86", "C -7.63 -9.84 27.30", "C -8.75 -10.69 27.91", "H -1.02 1.63 11.57", "H -0.13 0.16 11.12", "H -3.17 0.36 11.58", "H -2.34 -1.09 11.00", "H -1.77 0.28 13.70", "H -0.96 -1.18 13.10", "H -3.19 -2.37 13.02", "H -3.99 -0.92 13.64", "H -2.58 -1.05 15.74", "H -1.79 -2.51 15.11", "H -4.81 -2.24 15.68", "H -4.02 -3.69 15.04", "H -3.39 -2.39 17.76", "H -2.61 -3.84 17.13", "H -4.85 -5.02 17.07", "H -5.63 -3.56 17.70", "H -3.43 -5.17 19.16", "H -4.21 -3.71 19.79", "H -5.67 -6.34 19.10", "H -6.45 -4.89 19.73", "H -5.03 -5.04 21.82", "H -4.25 -6.49 21.18", "H -6.48 -7.67 21.13", "H -7.27 -6.22 21.76", "H -5.07 -7.81 23.21", "H -5.85 -6.36 23.84", "H -8.08 -7.54 23.79", "H -7.30 -9.00 23.17", "H -5.88 -9.12 25.25", "H -6.65 -7.66 25.87", "H -8.89 -8.85 25.84", "H -8.10 -10.31 25.23", "H -7.47 -8.94 27.92", "H -6.68 -10.40 27.32", "H -9.70 -10.14 27.94", "H -8.92 -11.61 27.32", "H -8.50 -11.00 28.94"]}, "run_times": ["rev-vdW-DF2 relaxation of a molecule in VASP, with the learned potential PET-MAD-S choosing the steps (58 atoms): 592 s on 32 vCPUs (AMD EPYC).", "single points of a molecule in VASP, in rev-vdW-DF2, optB88-vdW, BEEF-vdW (58 atoms): 453 s on 32 vCPUs (Intel Xeon).", "single points of a molecule in VASP, in r²SCAN+rVV10 (58 atoms): 410 s on 32 vCPUs (AMD EPYC).", "rev-vdW-DF2 relaxation of a molecule in VASP, with the learned potential PET-MAD-S choosing the steps (2 atoms): 160 s on 8 vCPUs (AMD EPYC).", "single points of a molecule in VASP, in rev-vdW-DF2, optB88-vdW, BEEF-vdW (2 atoms): 206 s on 8 vCPUs (AMD EPYC).", "single points of a molecule in VASP, in r²SCAN+rVV10 (2 atoms): 183 s on 8 vCPUs (AMD EPYC).", "search over packings with the learned potential PET-MAD-S and D3, 2 runs (134 to 142 atoms): 663 to 959 s each on 32 vCPUs (Intel Xeon).", "rev-vdW-DF2 relaxation in VASP, with the learned potential PET-MAD-S choosing the steps, 9 runs (69 to 142 atoms): 1,770 to 5,787 s each on 32 vCPUs (AMD EPYC, Intel Xeon).", "rev-vdW-DF2 relaxation in VASP, with the learned potential PET-MAD-S choosing the steps, 8 runs (12 to 28 atoms): 751 to 2,939 s each on 16 vCPUs (AMD EPYC, Intel Xeon).", "single points in VASP, in rev-vdW-DF2, optB88-vdW, BEEF-vdW, 3 runs (69 to 142 atoms): 2,143 to 4,828 s each on 32 vCPUs (AMD EPYC).", "single points in VASP, in r²SCAN+rVV10, 6 runs (12 to 142 atoms): 2,984 to 8,248 s each on 32 vCPUs (AMD EPYC, Intel Xeon).", "single points in VASP, in rev-vdW-DF2, with spin, 3 runs (69 to 142 atoms): 902 to 1,803 s each on 32 vCPUs (AMD EPYC, Intel Xeon).", "single points in VASP, in rev-vdW-DF2, optB88-vdW, BEEF-vdW, 3 runs (12 to 28 atoms): 3,266 to 6,246 s each on 16 vCPUs (AMD EPYC).", "search over packings with the learned potential PET-MAD-S and D3 (69 atoms): 307 s on 16 vCPUs (Intel Xeon)."]}